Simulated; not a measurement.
{"series": "Pairs of Y on a site of Zr with a defect on a site of O in polar Hf0.5Zr0.5O2 with its cations ordered, at the charge 0", "what_changes": "the partner", "about": "These values are gathered from the members' own records, and the series may have further members that aren't given here. A pair of members is compared in the methods that have both. The methods disagree on it if two put it in opposite orders, each by more than any stated margin, and it's otherwise too close to tell if one is within that margin. Signs are counted likewise. A percentage is null where the mean size is within the margin. Agreement between methods doesn't show that they're right.", "quantities": [{"quantity": "the relaxation volume, in Å³", "methods_and_checks": ["Plane-wave PAW DFT, from supercells' stresses, with each method on its own lattice. Against measurements, and as a share of their mean size, HSE06 missed the volumes of 12 dopants in Si, Ge, GaAs and diamond by 20% on average, the pressure shifts of 16 levels in Si, Ge, GaAs and InP by 19%, and the traceless dipoles of 6 defects in Si and diamond by 26%, with every clear sign right. Most of those levels' shifts are largely the band's own. No other host was checked, and so no oxide or nitride."], "members": [{"member": "F on a site of O", "HSE06": 6.3, "DD-r²SCAN": 6.1, "r²SCAN": 6.1}, {"member": "N on a site of O", "HSE06": 10.0, "DD-r²SCAN": 10.0, "r²SCAN": 10.0}, {"member": "a vacancy of O", "HSE06": 3.8, "DD-r²SCAN": 3.7, "r²SCAN": 3.7}], "agreement": {"margin": 0.7, "all methods": {"on_each_member's_sign": {"agree": 3, "disagree": 0}, "on_each_pair's_order": {"agree": 3, "disagree": 0}}, "DD-r²SCAN against HSE06": {"on_each_member's_sign": {"agree": 3, "disagree": 0}, "on_each_pair's_order": {"agree": 3, "disagree": 0}, "mean_difference": -0.1, "mean_absolute_difference_as_percent_of_the_mean_size": 1.5, "mean_absolute_difference_in_changes_between_members_as_percent_of_their_mean_size": 3.2}, "r²SCAN against HSE06": {"on_each_member's_sign": {"agree": 3, "disagree": 0}, "on_each_pair's_order": {"agree": 3, "disagree": 0}, "mean_difference": -0.1, "mean_absolute_difference_as_percent_of_the_mean_size": 1.5, "mean_absolute_difference_in_changes_between_members_as_percent_of_their_mean_size": 3.2}}}]}